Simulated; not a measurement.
{"reaction": "Zn(C2H5)(NH2) + NH3 → Zn(NH2)2 + C2H6", "what": "Protolysis in the gas: the NH2 of NH3 takes the place of C2H5 on Zn, and that leaves with its H.", "about": "One reaction of two uncharged molecules in the gas. The first is a precursor for atomic layer or chemical vapour deposition, a fragment of one or the product of its earlier exchanges, and the other a co-reactant, etchant, by-product or radical that it may meet. Such reactions run where doses overlap, and are only analogues of those on a surface. The reaction was listed by rule, so the same pair may react faster in another way, and its molecules may never have been made. Each is taken as a monomer, though some, such as BH3 and many of Al's, dimerise. Formulas show which atoms are joined, and no multiple bonds.", "method": {"program": "PySCF 2.15.1, in Gaussian basis sets with density fitting. Elements beyond Kr have scalar-relativistic core potentials, and lighter ones no relativity.", "search": "The learned potential OrbMol-v2 searched each molecule's shapes, conformers and spins. It sought the path from random guesses with the bonds half made, and by drawing the free molecules together, and followed each saddle down on both sides. Isomers of one complex are taken to interconvert freely.", "structures": "The lowest few forms of each molecule and the lowest path's saddles were relaxed in ωB97X-D3(BJ), in def2-TZVP with def2-SVP on C and H. So were that path's intermediates, and the reactants' complex and the deepest one where the potential binds them by over 34 kJ/mol, in one whole spin. That functional also gave the harmonic vibrations (by finite differences), the dipoles, the Mayer bond orders and the Hirshfeld charges, whose free atoms are spherical, spin-restricted Hartree–Fock ones.", "energies": "Single points on those structures in def2-TZVPD, with no counterpoise correction. ωB97M-V is the main method, and each molecule has the spin that is lowest in it. Open shells are unrestricted, and so is a singlet saddle, pair's complex or molecule with a partly filled d shell, where ωB97X-D3(BJ) finds that lower. Those states were tested for stability only in that functional, from which the others start. The d⁰ molecules of Cr, Ru and Os were tested too, unless a doubt says otherwise, but are taken as open shells only where all four functionals prefer that by 8 kJ/mol or more, since exact exchange favours it. Other singlet molecules are restricted and untested. r²SCAN has no exact exchange, and usually puts barriers too low. Spin–orbit coupling is left out, but for the levels of free O, OH and halogen atoms, which are from separate first-order PBE0 runs in our DFT code.", "CCSD(T)": "On restricted Hartree–Fock orbitals with a frozen core, in def2-TZVPP, plus MP2's change on going to def2-QZVPP. It isn't extrapolated to a complete basis. Transition metals' outer s and p shells, and the d shells of Ga to Br and In to I, are correlated in these valence bases with no counterpoise correction, which overbinds their saddles and complexes (by up to 26 kJ/mol, or 39%, in a few tests in MP2).", "thermal_terms": "Ideal gases at 1 bar, of rigid rotors with unscaled harmonic vibrations, each in one conformer. The entropy of modes under about 100 cm⁻¹ is damped by Grimme's formula. All the methods share these terms.", "rates": "Transition-state theory from the free reactants over each saddle, with Eckart's tunnelling. That is in series with their meeting, as hard spheres 5 Å across, and with the products' parting, by detailed balance with such a meeting (or for a single product, with its falling apart at kT/h). They're forward rates, in the limit of high pressure, with any complex in a steady state. An error of 10 kJ/mol changes one eightfold at 300 °C. The shared entropies' error can be tenfold too, and isn't in the spread."}, "known_errors": ["Against measurements on small molecules, ωB97M-V missed three of our five marks. Its reaction enthalpies are off by 7 kJ/mol on average (8%) in 27 cases with no transition metal, which passed, and by 20 (24%) in 14 with one, which missed. Its 16 rates of abstraction are off threefold on average, which passed. Its 12 other rates are off twentyfold, and their changes between like cases by 106%, which missed. The worst are its only two of transition metals: Ti(NMe2)4 with NH3 is ten million times too slow, for no known reason, and Fe(CO)4 with H2, which changes spin, 20,000 times too fast. Its 20 activation energies are off by 7 kJ/mol (42%), which missed. In that order CCSD(T), which lacks that Ti case, is off by 6%, 16%, elevenfold, eightfold and 21%. Four more cases have no calculated rate. Nearly all the rates are of silanes and germanes, and none is of Mo, W, Ru, Rh or Ir, nor of an exchange between centres, a silylation, an addition to an oxo or a transfer of O.", "In 47 random cases with a rate, most of them small, a separate search from other random starts gave one over ten times higher in 1 (2%), by 300,000 times, and over ten times lower in 2.", "DFT refines only the potential's lowest saddle for a stage, unless that fails. "], "molecules": {"Zn(C2H5)(NH2)": {"spin": "singlet", "reacting_bonds": ["Zn–C 1.94 Å, order 1.01"], "charges_e": ["Zn +0.50"], "dipole_D": 0.64, "symmetry_number": 1}, "NH3": {"spin": "singlet", "reacting_bonds": ["H–N 1.01 Å, order 1.00"], "dipole_D": 1.7, "symmetry_number": 3}, "Zn(NH2)2": {"spin": "singlet", "reacting_bonds": ["Zn–N 1.81 Å, order 1.06"], "charges_e": ["Zn +0.53"], "dipole_D": 1.09, "symmetry_number": 2}, "C2H6": {"spin": "singlet", "reacting_bonds": ["H–C 1.10 Å, order 0.98"], "dipole_D": 0.0, "symmetry_number": 6}}, "reaction_enthalpy_at_298_K_kJ_mol": {"ωB97M-V": -41.0, "PW6B95-D3(BJ)": -41.3, "PBE0-D3(BJ)": -38.4, "r²SCAN-D4": -42.3, "CCSD(T)": -39.3, "range": "3.9 kJ/mol, 10% of their mean size", "signs": "agree"}, "of_which_zero_point_kJ_mol": 2.3, "reaction_entropy_at_298_K_J_mol_K": -12.6, "ωB97M-V_reaction_free_energy_at_1_bar_kJ_mol": {"100 °C": -36.7, "200 °C": -36.1, "300 °C": -35.6, "400 °C": -35.2}, "paths": [{"whole_spin": "singlet", "tries": 176, "path": "The lowest found. A lower one may exist.", "stages": [{"saddle_between": "the reactants' complex and the products' complex, by descents on the potential, whose saddle is like this one", "imaginary_mode_cm-1": "1612i", "enthalpy_over_the_free_reactants_at_298_K_kJ_mol": {"ωB97M-V": 107.0, "PW6B95-D3(BJ)": 107.1, "PBE0-D3(BJ)": 95.3, "r²SCAN-D4": 90.4, "CCSD(T)": 101.5, "range": "16.7 kJ/mol, 17% of their mean size", "signs": "agree"}, "of_which_zero_point_kJ_mol": -5.7, "entropy_at_298_K_J_mol_K": -148.3, "parting": ["Zn–C 2.24 Å, order 0.48", "H–N 1.32 Å, order 0.41"], "forming": ["Zn–N 2.00 Å, order 0.58", "H–C 1.45 Å, order 0.43"], "other_bonds_between_the_two": ["Zn–H 1.84 Å, order 0.14"], "charge_on_the_first_reactants_atoms_e": 0.05, "structure_Å": "Zn 0.00 0.00 0.00; C -1.08 -0.59 -1.87; H -0.70 -1.61 -1.62; H -2.15 -0.77 -2.07; C -0.37 -0.06 -3.13; H 0.72 0.01 -2.98; H -0.72 0.95 -3.38; H -0.53 -0.69 -4.02; N 1.52 -0.69 0.74; H 1.84 -1.63 0.53; H 1.86 -0.41 1.64; N -1.39 1.44 -0.07; H -2.14 1.48 0.61; H -1.13 2.39 -0.32; H -1.44 0.53 -1.02"}], "lowest_complexes_found": [{"what": "the reactants' complex", "enthalpy_over_the_free_reactants_at_298_K_kJ_mol": {"ωB97M-V": -42.7, "PW6B95-D3(BJ)": -38.8, "PBE0-D3(BJ)": -42.3, "r²SCAN-D4": -44.9, "range": "6.1 kJ/mol, 14% of their mean size", "signs": "agree"}, "entropy_at_298_K_J_mol_K": -134.6, "parting": ["Zn–C 1.97 Å, order 0.98", "H–N 1.01 Å, order 0.98"], "forming": ["Zn–N 2.28 Å, order 0.24", "H–C 3.38 Å, order 0.00"], "charge_on_the_first_reactants_atoms_e": -0.19}]}], "rates": {"°C": [100, 200, 300, 400], "log10_rate_constant_cm3_per_molecule_and_s": {"ωB97M-V": [-28.1, -25.2, -23.2, -21.7], "PW6B95-D3(BJ)": [-28.1, -25.2, -23.2, -21.7], "PBE0-D3(BJ)": [-26.5, -23.9, -22.1, -20.8], "r²SCAN-D4": [-25.8, -23.4, -21.7, -20.4], "CCSD(T)": [-27.4, -24.6, -22.7, -21.2], "range": [2.3, 1.8, 1.5, 1.3]}, "ωB97M-V_log10_chance_per_collision": [-18.9, -16.0, -14.0, -12.6], "ωB97M-V_limited_at_300_°C_by": "a saddle", "ωB97M-V_tunnelling_factor_at_the_highest_saddle": [10.0, 3.4, 2.2, 1.7]}, "run_times": ["search over shapes, conformers and spins, with the learned potential OrbMol-v2, 4 runs (4 to 11 atoms): 12 to 23 s each on 4 vCPUs (AMD EPYC, Intel Xeon).", "ωB97X-D3(BJ) relaxations and vibrations, and single points in four functionals, in PySCF, 4 runs (4 to 11 atoms): 16 to 262 s each on 4 vCPUs (AMD EPYC, Intel Xeon).", "search for a reaction's path, with the learned potential OrbMol-v2, 2 runs (15 atoms): 310 to 318 s each on 16 vCPUs (AMD EPYC).", "ωB97X-D3(BJ) saddle search and vibrations, and single points in four functionals, in PySCF (15 atoms): 466 s on 8 vCPUs (AMD EPYC).", "ωB97X-D3(BJ) relaxation of a complex, its vibrations, and single points in four functionals, in PySCF (15 atoms): 500 s on 8 vCPUs (AMD EPYC).", "CCSD(T) in a triple-zeta basis, and MP2 in that and a quadruple-zeta one, in PySCF (15 atoms): 2,162 s on 16 vCPUs (AMD EPYC).", "CCSD(T) in a triple-zeta basis, and MP2 in that and a quadruple-zeta one, in PySCF, 2 runs (7 to 11 atoms): 266 to 989 s each on 8 vCPUs (AMD EPYC).", "CCSD(T) in a triple-zeta basis, and MP2 in that and a quadruple-zeta one, in PySCF, 2 runs (4 to 8 atoms): 8 to 32 s each on 4 vCPUs (AMD EPYC, Intel Xeon)."]}